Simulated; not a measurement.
{"series": "Diffusion of Pb along the Σ5 (310)[001] symmetric tilt boundary of metals", "what_changes": "the host", "about": "These values are gathered from the members' own records, and the series may have further members that aren't given here. A pair of members is compared in the methods that have both. The methods disagree on it if two put it in opposite orders, each by more than any stated margin, and it's otherwise too close to tell if one is within that margin. Signs are counted likewise. A percentage is null where the mean size is within the margin. Agreement between methods doesn't show that they're right.", "quantities": [{"quantity": "activation energy in the easiest direction, in eV", "methods_and_checks": ["r²SCAN forms and saddles in the DFT code, from a learned potential's search, with the other methods as single points on those structures, scaled to their own lattices. They're at 0 K, with one defect in a small periodic cell. Each activation energy counts from the lowest state in its own cell, so a boundary that binds the mover can have a higher one than the crystal and still carry more. H, B, C, N and O were made to travel only as interstitials. This sort missed its lab check, of activation energies in metals. Differences between guests in one metal were off by 0.41 eV, or 148% of their measured size. Differences between metals' self-diffusion were off by 0.50 eV, or 54% of their measured size. Most guests' measurements are of the triple product, which includes segregation, and were compared with the route's top over the guest in the perfect crystal. The median of three of our higher-energy boundaries stood for a polycrystal. Each was taken in its easiest direction, though a real polycrystal needs the harder ones too."], "members": [{"member": "Cu (fcc)", "note": "For Pb as an interstitial, or on a site beside an interstitial Cu atom, at the boundary: in this narrow cell it can travel through its periodic image, by a closed row of displaced atoms or by leaving a part of itself behind, which is no lone defect's route. Such forms, and the hops whose proposed paths do so, were set aside. ", "r²SCAN": 1.61, "PBEsol": 1.66, "RPBE": 1.47}, {"member": "Mo (bcc)", "note": "For Pb as an interstitial, or on a site beside an interstitial Mo atom, at the boundary: at its highest point along [001] the two sides have sheared by 0.5 Å, which one defect couldn't do to a wide boundary, so that barrier may depend on the cell's width. For Pb as an interstitial, or on a site beside an interstitial Mo atom, at the boundary: its highest hop along [001] moves 6 atoms at once, by 16.2 Å in all, in a cell only 9.3 Å wide, so its barrier may depend on that width.", "r²SCAN": 3.07, "PBEsol": 2.91, "RPBE": 2.85}, {"member": "Rh (fcc)", "r²SCAN": 2.15, "PBEsol": 2.33, "RPBE": 1.99}, {"member": "Ir (fcc)", "r²SCAN": 2.85, "PBEsol": 3.21, "RPBE": 2.66}], "agreement": {"margin": 0.05, "all methods": {"on_each_member's_sign": {"agree": 4, "disagree": 0}, "on_each_pair's_order": {"agree": 5, "disagree": 1}}, "PBEsol against r²SCAN": {"on_each_member's_sign": {"agree": 4, "disagree": 0}, "on_each_pair's_order": {"agree": 5, "disagree": 1}, "mean_difference": 0.108, "mean_absolute_difference_as_percent_of_the_mean_size": 7.7, "mean_absolute_difference_in_changes_between_members_as_percent_of_their_mean_size": 33.3}, "RPBE against r²SCAN": {"on_each_member's_sign": {"agree": 4, "disagree": 0}, "on_each_pair's_order": {"agree": 6, "disagree": 0}, "mean_difference": -0.177, "mean_absolute_difference_as_percent_of_the_mean_size": 7.3, "mean_absolute_difference_in_changes_between_members_as_percent_of_their_mean_size": 5.3}}}, {"quantity": "segregation energy of the lowest state, in eV (negative where it's bound)", "methods_and_checks": ["r²SCAN forms and saddles in the DFT code, from a learned potential's search, with the other methods as single points on those structures, scaled to their own lattices. They're at 0 K, with one defect in a small periodic cell. Each activation energy counts from the lowest state in its own cell, so a boundary that binds the mover can have a higher one than the crystal and still carry more. H, B, C, N and O were made to travel only as interstitials. This sort missed its lab check, of activation energies in metals. Differences between guests in one metal were off by 0.41 eV, or 148% of their measured size. Differences between metals' self-diffusion were off by 0.50 eV, or 54% of their measured size. Most guests' measurements are of the triple product, which includes segregation, and were compared with the route's top over the guest in the perfect crystal. The median of three of our higher-energy boundaries stood for a polycrystal. Each was taken in its easiest direction, though a real polycrystal needs the harder ones too."], "members": [{"member": "Cu (fcc)", "note": "For Pb as an interstitial, or on a site beside an interstitial Cu atom, at the boundary: in this narrow cell it can travel through its periodic image, by a closed row of displaced atoms or by leaving a part of itself behind, which is no lone defect's route. Such forms, and the hops whose proposed paths do so, were set aside. ", "r²SCAN": -1.41, "PBEsol": -1.43, "RPBE": -1.29}, {"member": "Mo (bcc)", "note": "For Pb as an interstitial, or on a site beside an interstitial Mo atom, at the boundary: at its highest point along [001] the two sides have sheared by 0.5 Å, which one defect couldn't do to a wide boundary, so that barrier may depend on the cell's width. For Pb as an interstitial, or on a site beside an interstitial Mo atom, at the boundary: its highest hop along [001] moves 6 atoms at once, by 16.2 Å in all, in a cell only 9.3 Å wide, so its barrier may depend on that width.", "r²SCAN": -1.07, "PBEsol": -1.06, "RPBE": -1.07}, {"member": "Rh (fcc)", "r²SCAN": -1.05, "PBEsol": -1.15, "RPBE": -1.03}, {"member": "Ir (fcc)", "r²SCAN": -1.89, "PBEsol": -1.97, "RPBE": -1.87}], "agreement": {"margin": 0.05, "all methods": {"on_each_member's_sign": {"agree": 4, "disagree": 0}, "on_each_pair's_order": {"agree": 5, "disagree": 0, "too_close_to_tell": 1}}, "PBEsol against r²SCAN": {"on_each_member's_sign": {"agree": 4, "disagree": 0}, "on_each_pair's_order": {"agree": 5, "disagree": 0, "too_close_to_tell": 1}, "mean_difference": -0.0475, "mean_absolute_difference_as_percent_of_the_mean_size": 3.9, "mean_absolute_difference_in_changes_between_members_as_percent_of_their_mean_size": 13.6}, "RPBE against r²SCAN": {"on_each_member's_sign": {"agree": 4, "disagree": 0}, "on_each_pair's_order": {"agree": 5, "disagree": 0, "too_close_to_tell": 1}, "mean_difference": 0.04, "mean_absolute_difference_as_percent_of_the_mean_size": 3.0, "mean_absolute_difference_in_changes_between_members_as_percent_of_their_mean_size": 12.6}}}, {"quantity": "activation energy in the easiest direction less the perfect crystal's, in eV", "methods_and_checks": ["r²SCAN forms and saddles in the DFT code, from a learned potential's search, with the other methods as single points on those structures, scaled to their own lattices. They're at 0 K, with one defect in a small periodic cell. Each activation energy counts from the lowest state in its own cell, so a boundary that binds the mover can have a higher one than the crystal and still carry more. H, B, C, N and O were made to travel only as interstitials. This sort missed its lab check, of activation energies in metals. Differences between guests in one metal were off by 0.41 eV, or 148% of their measured size. Differences between metals' self-diffusion were off by 0.50 eV, or 54% of their measured size. Most guests' measurements are of the triple product, which includes segregation, and were compared with the route's top over the guest in the perfect crystal. The median of three of our higher-energy boundaries stood for a polycrystal. Each was taken in its easiest direction, though a real polycrystal needs the harder ones too."], "members": [{"member": "Cu (fcc)", "note": "For Pb as an interstitial, or on a site beside an interstitial Cu atom, at the boundary: in this narrow cell it can travel through its periodic image, by a closed row of displaced atoms or by leaving a part of itself behind, which is no lone defect's route. Such forms, and the hops whose proposed paths do so, were set aside. ", "r²SCAN": 0.09, "PBEsol": 0.03, "RPBE": 0.16}, {"member": "Mo (bcc)", "note": "For Pb as an interstitial, or on a site beside an interstitial Mo atom, at the boundary: at its highest point along [001] the two sides have sheared by 0.5 Å, which one defect couldn't do to a wide boundary, so that barrier may depend on the cell's width. For Pb as an interstitial, or on a site beside an interstitial Mo atom, at the boundary: its highest hop along [001] moves 6 atoms at once, by 16.2 Å in all, in a cell only 9.3 Å wide, so its barrier may depend on that width.", "r²SCAN": -0.88, "PBEsol": -0.89, "RPBE": -0.68}, {"member": "Rh (fcc)", "r²SCAN": -1.09, "PBEsol": -1.25, "RPBE": -1.01}, {"member": "Ir (fcc)", "r²SCAN": -0.77, "PBEsol": -0.76, "RPBE": -0.72}], "agreement": {"margin": 0.05, "all methods": {"on_each_member's_sign": {"agree": 3, "disagree": 0, "too_close_to_tell": 1}, "on_each_pair's_order": {"agree": 5, "disagree": 0, "too_close_to_tell": 1}}, "PBEsol against r²SCAN": {"on_each_member's_sign": {"agree": 3, "disagree": 0, "too_close_to_tell": 1}, "on_each_pair's_order": {"agree": 6, "disagree": 0}, "mean_difference": -0.055, "mean_absolute_difference_as_percent_of_the_mean_size": 8.5, "mean_absolute_difference_in_changes_between_members_as_percent_of_their_mean_size": 15.3}, "RPBE against r²SCAN": {"on_each_member's_sign": {"agree": 4, "disagree": 0}, "on_each_pair's_order": {"agree": 5, "disagree": 0, "too_close_to_tell": 1}, "mean_difference": 0.1, "mean_absolute_difference_as_percent_of_the_mean_size": 14.1, "mean_absolute_difference_in_changes_between_members_as_percent_of_their_mean_size": 12.6}}}, {"quantity": "activation energy of that mover's dilute flux in the easiest direction less the perfect crystal's, in eV (with the segregation energy counted)", "methods_and_checks": ["r²SCAN forms and saddles in the DFT code, from a learned potential's search, with the other methods as single points on those structures, scaled to their own lattices. They're at 0 K, with one defect in a small periodic cell. Each activation energy counts from the lowest state in its own cell, so a boundary that binds the mover can have a higher one than the crystal and still carry more. H, B, C, N and O were made to travel only as interstitials. This sort missed its lab check, of activation energies in metals. Differences between guests in one metal were off by 0.41 eV, or 148% of their measured size. Differences between metals' self-diffusion were off by 0.50 eV, or 54% of their measured size. Most guests' measurements are of the triple product, which includes segregation, and were compared with the route's top over the guest in the perfect crystal. The median of three of our higher-energy boundaries stood for a polycrystal. Each was taken in its easiest direction, though a real polycrystal needs the harder ones too."], "members": [{"member": "Cu (fcc)", "note": "For Pb as an interstitial, or on a site beside an interstitial Cu atom, at the boundary: in this narrow cell it can travel through its periodic image, by a closed row of displaced atoms or by leaving a part of itself behind, which is no lone defect's route. Such forms, and the hops whose proposed paths do so, were set aside. ", "r²SCAN": -1.32, "PBEsol": -1.4, "RPBE": -1.13}, {"member": "Mo (bcc)", "note": "For Pb as an interstitial, or on a site beside an interstitial Mo atom, at the boundary: at its highest point along [001] the two sides have sheared by 0.5 Å, which one defect couldn't do to a wide boundary, so that barrier may depend on the cell's width. For Pb as an interstitial, or on a site beside an interstitial Mo atom, at the boundary: its highest hop along [001] moves 6 atoms at once, by 16.2 Å in all, in a cell only 9.3 Å wide, so its barrier may depend on that width.", "r²SCAN": -1.96, "PBEsol": -1.95, "RPBE": -1.75}, {"member": "Rh (fcc)", "r²SCAN": -2.14, "PBEsol": -2.4, "RPBE": -2.04}, {"member": "Ir (fcc)", "r²SCAN": -2.66, "PBEsol": -2.73, "RPBE": -2.58}], "agreement": {"margin": 0.05, "all methods": {"on_each_member's_sign": {"agree": 4, "disagree": 0}, "on_each_pair's_order": {"agree": 6, "disagree": 0}}, "PBEsol against r²SCAN": {"on_each_member's_sign": {"agree": 4, "disagree": 0}, "on_each_pair's_order": {"agree": 6, "disagree": 0}, "mean_difference": -0.1, "mean_absolute_difference_as_percent_of_the_mean_size": 5.2, "mean_absolute_difference_in_changes_between_members_as_percent_of_their_mean_size": 19.5}, "RPBE against r²SCAN": {"on_each_member's_sign": {"agree": 4, "disagree": 0}, "on_each_pair's_order": {"agree": 6, "disagree": 0}, "mean_difference": 0.145, "mean_absolute_difference_as_percent_of_the_mean_size": 7.2, "mean_absolute_difference_in_changes_between_members_as_percent_of_their_mean_size": 11.4}}}]}